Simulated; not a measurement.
{"formula": "Fr3TlAs", "space_group": "Cmcm", "property": "Bader charges", "method": {"name": "r²SCAN+rVV10, with Bader's analysis of the density", "program": "our DFT code", "known_error": "In our tests on over 100 crystals, our DFT code's and VASP's mean charges of an element differed by 0.01 e in the median, and by about 0.3 e at most, in perchlorates, where our DFT code's match a calculation with all the electrons."}, "notes": ["Sites are numbered by element in the order of the structure's list, and are given only where an element's atoms differ by 0.05 e or more.", "A Bader charge is not an oxidation state: in a salt it's usually smaller, and in an alloy it also counts how the atoms share the space.", "Our own script averages the atoms' charges, and gives any maximum of the density on a bond between two like atoms of a non-metal or metalloid to those atoms.", "Electrons between the atoms, as in an electride, count as an atom's unless the density has a maximum there.", "The values leave out spin–orbit coupling.", "The remaining notes are on the crystal's structure and ground state.", "Nearly all the compounds of Fr from which the hull is built are copies of like elements' compounds, so a missing competing phase is likelier than usual."], "structure": {"cell": {"a": 11.279, "b": 15.868, "c": 5.681}, "sites": [["Fr", "4c", 0, 0.1242, 0.25], ["Fr", "8g", 0.1997, 0.3469, 0.25], ["Tl", "4c", 0, 0.5531, 0.25], ["As", "4c", 0, 0.7286, 0.25]], "relaxed_in": "r²SCAN+rVV10", "starting_structure": "a guess, made by putting other elements into another crystal's structure, with its cell estimated from like compounds, by learned potentials and a fit to DFT's volumes"}, "values": {"mean_charges_e": {"Fr": 0.57, "Tl": -0.29, "As": -1.42}, "charges_of_unlike_sites_e": {"Fr1": 0.53, "Fr2": 0.59}, "mean_basin_volumes_Å3": {"Fr": 54.0, "Tl": 45.4, "As": 46.7}}, "ground_state": {"method": "r²SCAN+rVV10", "program": "our DFT code", "energy_above_hull_meV_per_atom": 39, "magnetic_order": "none"}, "run_times": {"this_property": ["Our DFT code, r²SCAN+rVV10 single point with Bader charges (10 atoms, 225 k-points): 15 s on 16 vCPUs (AMD EPYC)."]}}